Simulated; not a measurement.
{"formula": "Sc2Mo4Si5", "space_group": "Ibam", "property": "orbital make-up of the electronic states", "method": {"name": "r²SCAN, with Löwdin's projections of the states", "program": "our DFT code", "known_error": "In our tests on 61 crystals, our DFT code and VASP agreed within 0.05 eV on a centre and 1 point on a share nine times in ten, but another choice of orbitals often changes a share by 10 to 60% of itself, and typically moves a centre by 0.1 eV, or by 0.3 for an early metal's d and 0.7 for a metal's p."}, "notes": ["Our DFT code projects the states on free atoms' orbitals, made orthogonal by Löwdin's method, and our own script averages over energy, so counts and shares are approximate.", "A shell's centre is the mean energy of the middle 80% of its filled states, over all its element's atoms, and its marks are the means around their 10% and 90% points. Its count includes its share of the bonds, so a formally empty shell has one too.", "Energies are from the Fermi level, and states are counted down to −17 eV. A shell may have gaps between its marks, so its centre is a mean and needn't be a level. Weight in a distant band can pull a mark far out, and the centre too.", "Densities of states are of both spins, and are converged to about 5%, except beside narrow peaks and in dips. Those at the Fermi level are averaged over about 0.1 eV, so beside a steep edge they take in its tail.", "The rest of the states lies in shells that aren't named, such as most elements' outer s, or in no orbital, as between the atoms. Most metals' empty p shells aren't projected on, so their neighbours' counts and shares take in part of that weight.", "The d shell of Sc is wide enough to take in part of the neighbours' states, so its weight in the filled states and at the Fermi level can be too high."], "values": {"filled_shells": {"Sc 3d": {"electrons_per_atom": 2.0, "centre_eV": -2.33, "lower_mark_eV": -6.4, "upper_mark_eV": -0.6}, "Mo 4d": {"electrons_per_atom": 5.5, "centre_eV": -2.76, "lower_mark_eV": -6.1, "upper_mark_eV": -0.6}, "Si 3p": {"electrons_per_atom": 2.8, "centre_eV": -3.79, "lower_mark_eV": -7.1, "upper_mark_eV": -1.7}}, "states_at_the_fermi_level_per_eV_per_atom": 0.46, "mean_states_per_eV_per_atom_in_ranges_from_the_fermi_level": {"−1.5 to 0 eV": 0.51, "−0.3 to 0 eV": 0.46, "0 to 0.3 eV": 0.46, "0 to 1.5 eV": 0.51}, "shares_at_the_fermi_level_percent": {"Mo 4d": 69, "Sc 3d": 15, "Si 3p": 8, "the rest": 8}, "states_at_the_fermi_level_per_eV_per_atom_of_its_element": {"Sc 3d": 0.39, "Mo 4d": 0.87, "Si 3p": 0.08}}, "structure": {"cell": {"a": 7.825, "b": 16.678, "c": 5.116}, "sites": [["Sc", "8j", 0.1201, 0.1422, 0], ["Mo", "8g", 0, 0.3092, 0.25], ["Mo", "8j", 0.2468, 0.4381, 0], ["Si", "4a", 0, 0, 0.25], ["Si", "8j", 0.0786, 0.5623, 0], ["Si", "8j", 0.2044, 0.7897, 0]], "relaxed_in": "r²SCAN", "starting_structure": "a guess, made by putting other elements into another crystal's structure, and relaxing or resizing it with learned potentials"}, "ground_state": {"method": "r²SCAN", "program": "our DFT code", "energy_above_hull_meV_per_atom": 33, "magnetic_order": "none"}, "notes_on_the_results": {"notes": ["Within 1.5 eV of the Fermi level the density of states, per eV and atom and averaged over about 0.1 eV, is highest (0.76) at +1.40 eV. Within 1.5 eV of the Fermi level it is lowest (0.38) at −0.35 eV."]}, "run_times": {"this_property": ["Our DFT code, r²SCAN single point with density of states (22 atoms, 7×7×7 k-mesh, 14×14×14 k-mesh for the density of states): 2.2 min on 16 vCPUs (Intel Xeon)."]}}